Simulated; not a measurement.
{"property": "how strain changes a point defect's energies", "host": "diamond", "formula": "C", "defect": "Mg on a site of C", "symbol": "Mg_C", "method": "Plane-wave PAW DFT, in a supercell of 256 sites with one k-point away from Γ, Gaussian smearing of 0.01 eV and no symmetry, at 0 K and without vibrations, dispersion or spin–orbit coupling. Each charge starts from its own lowest site, structure and spin, which a search of many sites, rebonded shapes and random moves had found in r²SCAN and HSE06, without strain and with an older build. HSE06 relaxed the atoms to 0.005 eV/Å without strain, and to 0.01 at each strain of the series. DD-r²SCAN and r²SCAN each moved the atoms again, without strain. Each method has its own lattice and elastic constants, and its cutoff's middle is 390 eV in HSE06, 450 eV in DD-r²SCAN and 450 eV in r²SCAN. DD-r²SCAN is a dielectric-dependent global hybrid on r²SCAN, whose 17.3% of exact exchange is the inverse of r²SCAN's optical permittivity. G₀W₀ gives only the slope of the host's gap, on r²SCAN's orbitals and lattice and among 6×6×6 k-points. Each relaxed cell was searched for lower electronic states, with an open shell's net spin held. A strained one starts from the unstrained structure and magnetic order, so another form may come lower under strain. Dipoles come from the stress less the perfect supercell's, averaged over the defect's own symmetry. Charged formation energies have Kumagai and Oba's correction, with r²SCAN's static permittivity and its slope in the strain. Their dipoles take the band edge's own slope, in place of the program's estimated offset.", "known_error": "Against measurements, and as a share of their mean size, HSE06 missed the volumes of 12 dopants in Si, Ge, GaAs and diamond by 20% on average, the pressure shifts of 16 levels in Si, Ge, GaAs and InP by 19%, and the traceless dipoles of 6 defects in Si and diamond by 26%, with every clear sign right. Most of those levels' shifts are largely the band's own. No other host was checked, and so no oxide or nitride.", "definitions": "Strain and stress are positive in tension. The conventional cell's a lies along x and its b in the plane of x and y, and tensors are listed as xx, yy, zz, yz, xz and xy. The elastic dipole is minus the formation energy's slope in the strain, with the atoms' chemical potentials fixed. The relaxation volume is that energy's slope in the pressure, where 1 Å³ is 6.24 meV/GPa. It's the crystal's change of volume at a fixed number of sites. An atom's listed neighbours are only its nearest, and may leave out bonds that are over about a tenth longer. A charged defect's values depend on where its electrons go, and have the Fermi level tied to the valence band's top unless they name the conduction band. Where a strain splits either edge, dipoles and slopes take its mean, while the series takes the highest valence state and the lowest conduction one. Under biaxial strain the crystal is a film on the named plane with a free face, and under uniaxial stress a bar along the named direction with free sides, both by linear elasticity. Slopes are for the printed orientation under each equivalent plane or direction. The series takes at each sign the one that lowers the energy most, as if the defect could turn. Each charge is oriented and turned by itself, so the difference of two charges' printed slopes needn't be a level's.", "notes": ["By the search it can also take the charge +1, at which it wasn't strained."], "host_crystal": {"space_group": "Fd-3m", "a_b_c_Å": {"HSE06": [3.545, 3.545, 3.545], "DD-r²SCAN": [3.546, 3.546, 3.546], "r²SCAN": [3.56, 3.56, 3.56]}, "volume_per_atom_Å3": {"HSE06": 5.57, "DD-r²SCAN": 5.57, "r²SCAN": 5.64}, "bulk_modulus_GPa": {"HSE06": 471, "DD-r²SCAN": 471, "r²SCAN": 451}, "elastic_constants_in_HSE06_GPa": {"C11": 1138, "C12": 137, "C44": 609}, "band_gap_eV": {"HSE06": 5.33, "DD-r²SCAN": 5.62, "r²SCAN": 4.36}, "gap_under_pressure_meV_per_GPa": {"HSE06": 5.3, "DD-r²SCAN": 5.4, "r²SCAN": 5.1, "G₀W₀": 6.2}, "dipole_to_add_per_unit_charge_for_the_conduction_band_in_HSE06_eV": [2.5, 2.5, 2.5, 0.0, 0.0, 0.0]}, "states": [{"charge": 0, "net_spin_μB": 2, "structure_in_HSE06": {"point_group_within_0.04_Å": "mm2", "in_words": "One Mg has 4 C at 1.83 to 1.86 Å, and lies on a site of C, which in the perfect crystal has 4 neighbours at a mean 1.53 Å. The host's other largest moves are C by 0.35 Å and C by 0.35 Å. The largest moments, in μB, are 0.40 on C, 0.40 on C, 0.14 on Mg and 0.10 on C.", "nearest_atoms_Å": ["Mg 0.00 0.00 0.00", "C 1.05 1.06 -1.05", "C -1.05 1.06 1.05", "C 1.09 -1.05 1.09", "C -1.09 -1.05 -1.09"]}, "Bader_charges_and_volumes_in_HSE06": "Mg +1.59 e and 4.0 Å³", "elastic_dipole_eV": {"HSE06": [32.6, 28.1, 32.6, 0.0, -3.3, 0.0], "DD-r²SCAN": [32.9, 28.1, 32.9, 0.0, -2.9, 0.0], "r²SCAN": [31.9, 27.7, 31.9, 0.0, -3.2, 0.0]}, "relaxation_volume_Å3": {"HSE06": 10.6, "DD-r²SCAN": 10.6, "r²SCAN": 10.8}, "slopes_of_the_formation_energy": {"meV_per_%_of_biaxial_strain": {"(0 0 1), (1 0 0)": {"HSE06": -529, "DD-r²SCAN": -536, "r²SCAN": -527}, "(0 1 0)": {"HSE06": -585, "DD-r²SCAN": -595, "r²SCAN": -578}}, "meV_per_%_of_strain_under_uniaxial_stress": {"[1 1 0], [1 -1 0], [0 1 1], [0 1 -1]": {"HSE06": -262, "DD-r²SCAN": -266, "r²SCAN": -260}, "[1 0 -1]": {"HSE06": -323, "DD-r²SCAN": -324, "r²SCAN": -318}, "[1 0 1]": {"HSE06": -257, "DD-r²SCAN": -265, "r²SCAN": -253}}}}, {"charge": -1, "net_spin_μB": 1, "structure_in_HSE06": {"point_group_within_0.04_Å": "3m", "in_words": "One Mg has 4 C at 1.82 to 1.87 Å, and lies on a site of C, which in the perfect crystal has 4 neighbours at a mean 1.53 Å. The host's other largest moves are C by 0.34 Å. The largest moments, in μB, are 0.41 on C.", "nearest_atoms_Å": ["Mg 0.00 0.00 0.00", "C 1.06 -1.05 -1.05", "C -1.05 1.06 -1.05", "C -1.05 -1.05 1.06", "C 1.08 1.08 1.08"]}, "Bader_charges_and_volumes_in_HSE06": "Mg +1.59 e and 3.9 Å³", "elastic_dipole_eV": {"HSE06": [31.8, 31.8, 31.8, -2.8, -2.8, -2.8], "DD-r²SCAN": [31.9, 31.9, 31.9, -2.7, -2.7, -2.7], "r²SCAN": [31.1, 31.1, 31.1, -2.7, -2.7, -2.7]}, "relaxation_volume_Å3": {"HSE06": 10.8, "DD-r²SCAN": 10.9, "r²SCAN": 11.0}, "relaxation_volume_with_the_Fermi_level_at_the_conduction_band_Å3": {"HSE06": 10.0, "DD-r²SCAN": 10.0, "r²SCAN": 10.2}, "slopes_of_the_formation_energy": {"meV_per_%_of_biaxial_strain": {"(0 0 1), (0 1 0), (1 0 0)": {"HSE06": -559, "DD-r²SCAN": -568, "r²SCAN": -555}}, "meV_per_%_of_strain_under_uniaxial_stress": {"[1 1 0], [0 1 1], [1 0 1]": {"HSE06": -249, "DD-r²SCAN": -254, "r²SCAN": -247}, "[1 -1 0], [1 0 -1], [0 1 -1]": {"HSE06": -305, "DD-r²SCAN": -308, "r²SCAN": -301}}}}, {"charge": -2, "net_spin_μB": 0, "structure_in_HSE06": {"point_group_within_0.04_Å": "-43m", "in_words": "One Mg has 4 C at 1.83 Å, and lies on a site of C, which in the perfect crystal has 4 neighbours at a mean 1.53 Å.", "nearest_atoms_Å": ["Mg 0.00 0.00 0.00", "C -1.05 -1.05 -1.05", "C 1.05 1.05 -1.05", "C -1.05 1.05 1.05", "C 1.05 -1.05 1.05"]}, "Bader_charges_and_volumes_in_HSE06": "Mg +1.59 e and 3.8 Å³", "elastic_dipole_eV": {"HSE06": [32.8, 32.8, 32.8, 0.0, 0.0, 0.0], "DD-r²SCAN": [32.9, 32.9, 32.9, 0.0, 0.0, 0.0], "r²SCAN": [32.0, 32.0, 32.0, 0.0, 0.0, 0.0]}, "relaxation_volume_Å3": {"HSE06": 11.2, "DD-r²SCAN": 11.2, "r²SCAN": 11.4}, "relaxation_volume_with_the_Fermi_level_at_the_conduction_band_Å3": {"HSE06": 9.4, "DD-r²SCAN": 9.5, "r²SCAN": 9.7}, "slopes_of_the_formation_energy": {"meV_per_%_of_biaxial_strain": {"(0 0 1), (0 1 0), (1 0 0)": {"HSE06": -576, "DD-r²SCAN": -586, "r²SCAN": -571}}, "meV_per_%_of_strain_under_uniaxial_stress": {"[1 1 0], [1 -1 0], [1 0 -1], [0 1 1], [1 0 1], [0 1 -1]": {"HSE06": -285, "DD-r²SCAN": -290, "r²SCAN": -282}}}}], "levels": [{"transition": "(0/-1)", "above_the_valence_band_eV": {"HSE06": 2.11, "DD-r²SCAN": 2.25, "r²SCAN": 1.69}, "growth_of_its_distance_from_the_valence_band_meV_per_GPa": {"HSE06": 1, "DD-r²SCAN": 1, "r²SCAN": 1}, "growth_of_its_distance_from_the_conduction_band_meV_per_GPa": {"HSE06": 4, "DD-r²SCAN": 4, "r²SCAN": 4}}, {"transition": "(-1/-2)", "above_the_valence_band_eV": {"HSE06": 2.96, "DD-r²SCAN": 3.1, "r²SCAN": 2.51}, "growth_of_its_distance_from_the_valence_band_meV_per_GPa": {"HSE06": 2, "DD-r²SCAN": 2, "r²SCAN": 2}, "growth_of_its_distance_from_the_conduction_band_meV_per_GPa": {"HSE06": 3, "DD-r²SCAN": 3, "r²SCAN": 3}}], "agreement_of_the_methods": "Each of the defect's volumes and slopes has 3 methods. Of the 15 that aren't close to zero, they agree on every sign, and their range is a median 2% of the largest size.", "series_in_HSE06": {"hydrostatic_pressure": {"volume_change_%": [-1.5, 0.0, 1.5], "pressure_GPa": [7.27, 0.0, -6.85], "band_gap_eV": [5.365, 5.327, 5.29], "charge_0": {"change_in_formation_energy_meV": [471, 0, -463], "mean_distance_from_Mg_to_its_4_nearest_C_Å": [1.837, 1.846, 1.856]}, "charge_-1": {"change_in_formation_energy_meV": [481, 0, -474], "mean_distance_from_Mg_to_its_4_nearest_C_Å": [1.826, 1.835, 1.844]}, "charge_-2": {"change_in_formation_energy_meV": [496, 0, -489], "mean_distance_from_Mg_to_its_4_nearest_C_Å": [1.818, 1.826, 1.835]}, "(0/-1)_above_the_valence_band_eV": [2.123, 2.113, 2.103], "(-1/-2)_above_the_valence_band_eV": [2.972, 2.957, 2.941]}, "biaxial_strain_on_(0 0 1)_unless_another_is_named": {"strain_%": [-2.0, -1.0, 0.0, 1.0, 2.0], "stress_GPa": [-26.75, -12.89, 0.0, 11.97, 23.08], "volume_change_per_unit_strain": 1.76, "band_gap_eV": [5.068, 5.2, 5.327, 4.951, 4.59], "rise_of_the_valence_top_beyond_its_mean_slope_meV": [146, 69, 0, 130, 254], "what_spin–orbit_coupling_would_add_to_that_rise_meV": [0, 0, 0, -5, -5], "charge_0": {"plane": ["(0 0 1)", "(0 0 1)", null, "(0 1 0)", "(0 1 0)"], "change_in_formation_energy_meV": [975, 509, 0, -590, -1187], "mean_distance_from_Mg_to_its_4_nearest_C_Å": [1.823, 1.835, 1.846, 1.857, 1.868]}, "charge_-1": {"change_in_formation_energy_meV": [913, 476, 0, -702, -1422], "mean_distance_from_Mg_to_its_4_nearest_C_Å": [1.813, 1.824, 1.835, 1.845, 1.855]}, "charge_-2": {"change_in_formation_energy_meV": [850, 435, 0, -840, -1675], "mean_distance_from_Mg_to_its_4_nearest_C_Å": [1.806, 1.816, 1.826, 1.837, 1.847]}, "(0/-1)_above_the_valence_band_eV": [2.052, 2.08, 2.113, 2.001, 1.878], "(-1/-2)_above_the_valence_band_eV": [2.893, 2.916, 2.957, 2.819, 2.703]}, "uniaxial_stress_along_[1 1 0]_unless_another_is_named": {"strain_%": [-1.0, 0.0, 1.0], "stress_GPa": [-12.67, 0.0, 11.93], "volume_change_per_unit_strain": 0.87, "band_gap_eV": [5.246, 5.327, 5.129], "rise_of_the_valence_top_beyond_its_mean_slope_meV": [52, 0, 63], "what_spin–orbit_coupling_would_add_to_that_rise_meV": [-4, 0, -4], "charge_0": {"direction": ["[1 0 1]", null, "[1 0 -1]"], "change_in_formation_energy_meV": [247, 0, -326], "mean_distance_from_Mg_to_its_4_nearest_C_Å": [1.841, 1.846, 1.851]}, "charge_-1": {"direction": ["[1 1 0]", null, "[1 -1 0]"], "change_in_formation_energy_meV": [177, 0, -373], "mean_distance_from_Mg_to_its_4_nearest_C_Å": [1.83, 1.835, 1.84]}, "charge_-2": {"change_in_formation_energy_meV": [176, 0, -417], "mean_distance_from_Mg_to_its_4_nearest_C_Å": [1.822, 1.826, 1.832]}, "(0/-1)_above_the_valence_band_eV": [2.043, 2.113, 2.067], "(-1/-2)_above_the_valence_band_eV": [2.955, 2.957, 2.913]}}, "run_times": ["HSE06 relaxation and search for lower states of the perfect supercell, in the DFT code (256 atoms): 571 s on 8 vCPUs (AMD EPYC).", "HSE06 relaxation and search for lower states, in the DFT code, 2 runs (256 atoms): 28 to 50 s each on one H100.", "HSE06 relaxations and searches for lower states under strain of the perfect supercell, in the DFT code, 3 runs (256 atoms): 35 to 52 s each on one H200.", "HSE06 relaxations and searches for lower states under strain of the perfect supercell, in the DFT code, 4 runs (256 atoms): 32 to 60 s each on one H100.", "HSE06 relaxations and searches for lower states under strain, in the DFT code, 3 runs (256 atoms): 146 to 173 s each on one H200.", "HSE06 relaxation and search for lower states, in the DFT code (256 atoms): 25 s on one H200.", "DD-r²SCAN relaxation and search for lower states of the perfect supercell, in the DFT code (256 atoms): 37 s on one H200.", "DD-r²SCAN relaxation and search for lower states, in the DFT code, 3 runs (256 atoms): 30 to 42 s each on one H200.", "r²SCAN relaxation and search for lower states of the perfect supercell, in the DFT code (256 atoms): 114 s on 8 vCPUs (AMD EPYC).", "r²SCAN relaxation and search for lower states, in the DFT code, 3 runs (256 atoms): 82 to 240 s each on 8 vCPUs (AMD EPYC)."]}